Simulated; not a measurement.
{"material": "amorphous Si₆₅Ta₃₅ oxynitride with 23% N", "family": "silicate, aluminate and oxynitride glasses", "design": {"Al": 0, "Mg": 0, "Sr": 0, "La": 0, "Y": 0, "Sc": 0, "Ta": 35, "Ti": 0, "nitrogen": 23}, "nominal_atomic_percent": {"Si": 22.03, "Ta": 11.86, "O": 50.9, "N": 15.21}, "method": "One small cell of this glass, which a learned potential quenched from the melt. r²SCAN in the DFT code relaxed the atoms without spin, in a cell whose volume the potential had set, and HSE06 was run on the result. A gap lies between a cell's highest filled and lowest empty levels at Γ, so tail and defect states count. The formation energy is from the elements' crystals and O₂ and N₂ molecules, with no correction. The quench is many orders of magnitude faster than any real melt's, and the glass has no hydrogen or pores, so a deposited film may be denser or lighter. This composition may crystallise, unmix or lose nitrogen when it is really melted.", "check_against_measurements": "None of these values has been checked against measurements.", "atoms_in_the_cell": {"N": 12, "O": 41, "Si": 17, "Ta": 10}, "shows_crystalline_order": false, "formation_energy_ev_per_atom": -2.41, "r2scan_gap_ev": 2.791, "hse06_gap_ev": 3.747, "relaxation": {"converged": true, "steps": 14, "energy_change_ev": -0.43, "largest_force_left_ev_per_angstrom": 0.049}, "structure_from_the_learned_potential": {"cubic_cell_side_angstrom": 10.553, "positions_angstrom": {"N": [[6.842, 1.521, 8.272], [8.417, 6.104, 2.708], [0.119, 0.279, 0.612], [8.833, 8.311, 8.916], [4.033, 8.163, 6.67], [1.312, 2.638, 0.698], [3.312, 10.439, 10.23], [8.266, 3.032, 0.511], [1.388, 9.813, 8.581], [9.719, 5.195, 5.163], [3.984, 3.576, 1.794], [3.486, 7.622, 3.807]], "O": [[8.82, 7.715, 4.731], [5.549, 0.965, 0.691], [5.123, 9.784, 4.647], [5.436, 3.316, 10.005], [1.0, 0.221, 3.733], [9.057, 0.003, 7.621], [2.429, 6.587, 1.414], [8.066, 3.175, 6.376], [3.135, 1.05, 1.917], [8.803, 5.266, 7.817], [6.061, 1.406, 5.685], [6.4, 7.932, 3.318], [4.247, 10.522, 7.287], [8.481, 5.817, 10.509], [5.841, 5.397, 0.806], [9.943, 4.019, 2.487], [5.491, 3.587, 6.902], [5.392, 1.575, 3.201], [1.867, 6.734, 5.648], [1.876, 2.679, 3.394], [1.136, 1.779, 5.822], [0.778, 6.228, 9.875], [2.828, 3.617, 6.628], [6.596, 3.839, 2.747], [4.256, 5.696, 5.814], [7.756, 0.163, 10.236], [8.828, 8.909, 2.485], [3.365, 5.076, 10.14], [3.051, 7.575, 9.526], [4.489, 3.578, 4.47], [1.649, 2.041, 8.458], [4.579, 9.422, 2.022], [3.375, 1.032, 4.824], [9.399, 1.231, 2.695], [0.627, 6.419, 3.429], [6.669, 9.394, 6.774], [10.513, 7.12, 7.401], [1.197, 8.657, 2.353], [0.126, 3.709, 7.166], [5.574, 9.156, 9.141], [0.215, 9.019, 5.845]], "Si": [[9.267, 4.279, 6.569], [2.0, 7.328, 2.775], [4.89, 8.574, 3.356], [8.045, 7.697, 3.298], [5.095, 9.424, 6.396], [4.215, 0.168, 1.089], [1.465, 2.809, 7.034], [5.141, 3.206, 3.033], [3.445, 7.07, 5.531], [1.835, 1.395, 4.428], [2.541, 2.584, 1.885], [4.959, 0.962, 4.613], [2.358, 6.353, 10.348], [6.655, 2.426, 6.84], [4.605, 4.368, 0.375], [9.793, 5.33, 3.448], [4.252, 4.109, 5.999]], "Ta": [[0.009, 7.106, 5.494], [6.796, 1.891, 10.149], [7.578, 4.843, 1.372], [9.539, 6.485, 9.097], [3.679, 9.183, 8.698], [10.353, 9.221, 7.706], [10.383, 10.06, 2.357], [7.429, 9.835, 8.577], [9.967, 2.398, 1.356], [1.578, 0.766, 9.896]]}}, "structure_relaxed_by_dft": {"cubic_cell_side_angstrom": 10.553, "positions_angstrom": {"N": [[6.852, 1.486, 8.25], [8.374, 6.201, 2.721], [0.141, 0.451, 0.646], [8.854, 8.307, 8.862], [4.141, 8.09, 6.624], [1.15, 3.044, 0.946], [3.355, 10.308, 10.153], [8.224, 3.056, 0.439], [1.268, 9.753, 8.636], [9.705, 5.212, 5.183], [3.985, 3.644, 1.841], [3.491, 7.601, 3.772]], "O": [[8.865, 7.786, 4.701], [5.511, 0.955, 0.656], [5.137, 9.799, 4.656], [5.416, 3.285, 10.029], [1.117, 0.209, 3.715], [9.094, 0.012, 7.604], [2.388, 6.588, 1.373], [8.059, 3.174, 6.374], [2.956, 1.176, 1.613], [8.795, 5.227, 7.842], [6.089, 1.419, 5.661], [6.39, 8.045, 3.292], [4.354, 10.42, 7.369], [8.504, 5.858, 10.53], [5.891, 5.376, 0.79], [9.579, 4.067, 2.497], [5.48, 3.574, 6.955], [5.312, 1.552, 3.151], [1.892, 6.757, 5.654], [1.999, 2.695, 3.511], [1.149, 1.692, 5.889], [0.776, 6.2, 9.809], [2.814, 3.567, 6.66], [6.577, 3.838, 2.762], [4.226, 5.624, 5.75], [7.728, 0.152, 10.236], [8.833, 9.015, 2.463], [3.363, 5.034, 10.146], [3.066, 7.49, 9.464], [4.54, 3.449, 4.543], [1.648, 2.021, 8.531], [4.449, 9.528, 2.072], [3.399, 0.983, 4.909], [9.529, 1.292, 2.785], [0.617, 6.396, 3.425], [6.704, 9.384, 6.797], [10.457, 7.091, 7.338], [1.15, 8.654, 2.344], [0.114, 3.653, 7.164], [5.702, 8.956, 9.203], [0.293, 9.026, 5.811]], "Si": [[9.267, 4.269, 6.571], [1.963, 7.322, 2.739], [4.857, 8.627, 3.34], [8.055, 7.803, 3.284], [5.154, 9.388, 6.372], [4.154, 0.221, 1.04], [1.457, 2.753, 7.078], [5.133, 3.204, 3.054], [3.475, 7.034, 5.502], [1.881, 1.386, 4.485], [2.483, 2.74, 1.932], [4.967, 0.981, 4.608], [2.345, 6.308, 10.31], [6.655, 2.431, 6.843], [4.625, 4.372, 0.389], [9.691, 5.364, 3.475], [4.236, 4.052, 6.027]], "Ta": [[0.042, 7.124, 5.456], [6.784, 1.898, 10.127], [7.627, 4.815, 1.411], [9.514, 6.459, 9.099], [3.93, 9.04, 8.729], [10.325, 9.181, 7.632], [10.412, 10.147, 2.374], [7.513, 9.87, 8.56], [9.961, 2.411, 1.318], [1.596, 0.599, 9.824]]}}, "run_times": ["a learned potential's quench at 7 K/ps in LAMMPS, 4 melts to a run, 4 runs (398 to 401 atoms): 5,250 to 5,423 s each on 4 vCPUs (AMD EPYC).", "a learned potential's quench of 6 small cells in LAMMPS (80 atoms): 223 s on 4 vCPUs (AMD EPYC).", "r²SCAN relaxation, 6 runs (80 to 82 atoms): 44 to 96 s each on 16 vCPUs (AMD EPYC, Intel Xeon).", "r²SCAN single point, 6 runs (80 to 82 atoms): 9 to 11 s each on 16 vCPUs (AMD EPYC).", "HSE06 single point, 6 runs (80 to 82 atoms): 19 to 72 s each on 16 vCPUs (AMD EPYC, Intel Xeon)."]}